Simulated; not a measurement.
{"property": "binding of a point defect to a dislocation", "host": "W", "host_structure": "bcc", "dislocation": "1/2⟨111⟩ 71° mixed dislocation", "burgers_vector": "1/2⟨111⟩, 2.73 Å long", "line": "⟨111⟩", "glide_plane": "{110}", "defect": "Mn in place of W", "series": ["Substitutes for W, and its vacancy, at the 1/2⟨111⟩ 71° mixed dislocation in W, by defect", "Mn in place of W at the dislocations of W, by dislocation", "Substitutional Mn at the 1/2⟨111⟩ 71° mixed dislocation in bcc elements, by host"], "definition": "The defect's energy in the perfect crystal less that at its best place found at the core, each over the same cell without it, so that a positive value means attraction. The defect is defined by the atoms added and removed, and may take any shape.", "cell": "A periodic cell of 609 atoms, 8.2 Å long along the line, has two straight dislocations of opposite sign. Each lies 22 Å from the nearest other, and the cell was strained to cancel its mean normal stresses across the line, which leaves shear stresses of up to 0.9 GPa. One dislocation takes the defect.", "method": "Plane-wave PAW DFT in our DFT code, at 0 K, with no vibrations or spin–orbit coupling. Every run has a cutoff of 330 eV (the middle of its fade, and below the program's default for many elements), with our DFT code's larger frozen core for W, and Gaussian smearing of 0.25 eV. PBEsol relaxed the structures, at its own lattice. The values in r²SCAN and RPBE are single points on those, scaled to each one's own volume. Each supercell's energy follows our DFT code's search for lower electronic states, magnetic ones included. The reference is a perfect supercell of 216 atoms with the same length along the line. Forces are under 0.02 eV/Å, with the atoms over 11 Å across the line from the defect held, on a 1×1×2 k-mesh that is shifted by a quarter step. Half-shifted meshes of 2×2×8 and 3×3×8 in the two cells, run from the same moments with no new search, change PBEsol's binding by -0.02 eV, which is added to each method's value. They also decide between places within 0.08 eV.", "search": "At the core the learned potential PET-OMat made 31 relaxations, from unlike sites and from random leaps. DFT relaxed 5 structures: the lowest of those and some sites picked for their strain or bonding. The perfect crystal was searched likewise, with 1 in DFT.", "known_errors": "This kind of calculation narrowly missed its check against measurements. r²SCAN gave 9 of 13 bindings within a factor of 1.5 (median error 18%), while H in Al, N in Fe, O in Ta and Ag in Al were 36 to 70% too weak. Differences between like cases had 13 of 16 signs right, but a median error of 53%, where 50% was allowed. That covers only the hosts Al, Fe, Ni, Cu, Ag, Ta and W. In a test with embedded-atom potentials, this cell bound a vacancy 9% more strongly in W and 9% more strongly in Fe than a cell over twice as wide. In 5 DFT repeats, a line at least half as long again changed the binding by 0.015 eV (3%) on average. In 11 random cases, a search twice as wide and from another seed changed none by over 0.03 eV (3%). On nine bindings in Al, Cu, Mo and W, eight of them in smaller cells, r²SCAN in VASP differed by 0.012 eV (2%) on average, and by at most 0.035 eV (9%). On 27 in Al, Nb and Ta it differed by 0.029 eV (4%) on average, and most for Fe, whose moments differed too: by 0.12 eV (14%) in Ta, and by 0.23 eV in Nb, where our DFT code found no binding. In 58 tests of r²SCAN, PBEsol and RPBE on small cells, these settings gave forces within 0.5% of those at 600 eV with the default cores.", "doubts": ["Some of these results are doubtful; see the notes after them."], "binding_energy_eV": {"PBEsol": 1.33, "r²SCAN": 0.86, "RPBE": 1.06}, "agreement": "All find attraction. They span 0.47 eV, or 43% of their mean size.", "by_place": {"about": "PBEsol's binding at each unlike place that it relaxed, on the relaxations' mesh, plus the finer meshes' change of the best place's binding. So the other rows can be 0.1 eV off.", "columns": ["x from the core's middle (Å)", "y", "the clean site's volume (% over the crystal's)", "nearest atoms", "binding (eV)"], "rows": [[-1.2, -0.6, -3.1, "9 W at 2.37–2.96 Å", 1.33], [1.2, -0.6, -2.9, "9 W at 2.37–2.96 Å", 1.32], [0.0, -2.8, -5.1, "14 W at 2.56–3.13 Å", 0.49], [-1.5, 1.9, 13.0, "11 W at 2.64–3.28 Å", 0.16], [-16.2, 0.2, -0.1, "14 W at 2.70–3.14 Å", 0.0, "between the dislocations"]]}, "structures_in_PBEsol": {"about": "Of the main states. Atoms are given in Å from the guest, with z along the line, and at the core y normal to {110}. The crystal's nearest neighbours are 2.73 Å apart. A Löwdin charge depends on its basis, and suits only a comparison of the two places.", "clean_core": {"atoms_unlike_the_crystal's_by_common_neighbour_analysis_in_2.73_ang_of_line": {"other": 4}}, "at_the_core": {"ang_from_the_core's_middle": 1.3, "side": "the extra half-plane's (compressed)", "clean_site's_Voronoi_volume_percent_over_the_crystal's": -3.1, "nearest_atoms": "9 W at 2.37–2.96 Å", "ang_off_its_site": 0.15, "host_atoms_that_moved_over_0.3_bonds": 0, "Lowdin_charge_e": 0.31, "moment_added_to_the_cell_muB": 0.0, "atoms": ["Mn 0.00 0.00 0.00", "W 2.21 0.20 0.83", "W -2.25 0.31 -0.83", "W -1.25 -2.03 0.93", "W 1.18 -2.09 -0.94", "W 0.02 0.12 2.69", "W 0.02 0.11 -2.72", "W -0.33 2.45 1.18", "W -0.34 2.46 -1.50", "W 2.31 0.17 -1.84", "W -2.32 0.29 1.86", "W -1.26 -2.05 -1.79", "W 1.19 -2.11 1.78", "W 2.87 2.55 -0.31", "W -3.14 2.62 0.21"]}, "in_the_perfect_crystal": {"nearest_atoms": "14 W at 2.71–3.13 Å", "ang_off_its_site": 0.0, "host_atoms_that_moved_over_0.3_bonds": 0, "Lowdin_charge_e": 0.44, "moment_added_to_the_cell_muB": 1.8, "guest's_Hirshfeld_moment_muB": 1.8, "atoms": ["Mn 0.00 0.00 0.00", "W -1.28 -2.21 0.90", "W -2.55 0.00 -0.90", "W 1.28 2.21 -0.90", "W 2.56 0.00 0.90", "W 1.28 -2.21 -0.90", "W -1.28 2.21 0.91", "W 0.00 0.00 -2.71", "W 0.00 0.00 2.71", "W 1.28 -2.21 1.81", "W -1.28 -2.21 -1.81", "W -1.28 2.21 -1.81", "W 2.56 0.00 -1.81", "W -2.56 0.00 1.81", "W 1.28 2.21 1.81"]}}, "notes_on_the_results": {"doubts": ["The defect's moment at the core is 1.7 μB in r²SCAN, but its structure was relaxed with 0.0."]}, "run_times": ["PBEsol relaxation of the host alone in the dipole's cell, with a search for lower electronic states, in our DFT code (609 atoms): 134 s on one H200.", "a search of a defect's sites and shapes, with the learned potential PET-OMat, 2 runs (216 to 609 atoms): 60 to 168 s each on 16 vCPUs (AMD EPYC, Intel Xeon).", "PBEsol relaxation of the defect in the dipole's cell, with a search for lower electronic states, in our DFT code, 5 runs (609 atoms): 127 to 171 s each on one H100.", "PBEsol single point of the host alone in the dipole's cell, on a finer mesh, in our DFT code (609 atoms): 82 s on one H100.", "PBEsol single point of the defect in the dipole's cell, on a finer mesh, in our DFT code, 2 runs (609 atoms): 90 to 92 s each on one H100.", "r²SCAN single point of the defect in the dipole's cell, with a search for lower electronic states, in our DFT code (609 atoms): 112 s on one H100.", "r²SCAN single point of the host alone in the dipole's cell, with a search for lower electronic states, in our DFT code (609 atoms): 190 s on one H200.", "RPBE single point of the defect in the dipole's cell, with a search for lower electronic states, in our DFT code (609 atoms): 149 s on one H100.", "RPBE single point of the host alone in the dipole's cell, with a search for lower electronic states, in our DFT code (609 atoms): 99 s on one H100.", "PBEsol relaxation of the host alone in the perfect supercell, with a search for lower electronic states, in our DFT code (216 atoms): 1,036 s on 8 vCPUs (AMD EPYC).", "PBEsol relaxation of the defect in the perfect supercell, with a search for lower electronic states, in our DFT code, which lacked memory, which ended unfinished: 1,252 s on 8 vCPUs (AMD EPYC).", "PBEsol relaxation of the defect in the perfect supercell, with a search for lower electronic states, in our DFT code (216 atoms): 969 s on 16 vCPUs (AMD EPYC).", "PBEsol single point of the host alone in the perfect supercell, on a finer mesh, in our DFT code (216 atoms): 25 s on one H200.", "PBEsol single point of the defect in the perfect supercell, on a finer mesh, in our DFT code (216 atoms): 58 s on one H200.", "r²SCAN single point of the defect in the perfect supercell, with a search for lower electronic states, in our DFT code (216 atoms): 1,164 s on 8 vCPUs (AMD EPYC).", "r²SCAN single point of the host alone in the perfect supercell, with a search for lower electronic states, in our DFT code (216 atoms): 1,299 s on 8 vCPUs (AMD EPYC).", "RPBE single point of the defect in the perfect supercell, with a search for lower electronic states, in our DFT code (216 atoms): 671 s on 8 vCPUs (AMD EPYC).", "RPBE single point of the host alone in the perfect supercell, with a search for lower electronic states, in our DFT code (216 atoms): 767 s on 8 vCPUs (AMD EPYC)."]}